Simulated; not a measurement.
{"formula": "Hf(P2S6)2", "space_group": "I4_1/a", "property": "effective masses", "method": {"name": "r²SCAN without spin–orbit coupling or phonons, as the bare bands' conductivity masses, averaged over each edge's carriers at 300 K", "program": "The DFT code and BoltzTraP2 26.3.1", "known_error": "In our tests against HSE06 with spin–orbit coupling, r²SCAN's mean masses were 8% off for the electrons of 12 semiconductors and 13% off for the holes of nine, which were mostly too light."}, "notes": ["A carrier's mass is the harmonic mean over directions.", "The distance to the next band is the least at one k-point, among the states within 0.1 eV of the edge.", "Spin–orbit coupling splits a degenerate valence top, and can make the holes' density-of-states mass lighter.", "Coordinates of k are in the reciprocal axes of the conventional cell.", "The remaining notes are on the crystal's structure and ground state.", "The gap in r²SCAN is typically 20 to 30% too narrow, by our tests."], "structure": {"origin_choice": 2, "cell": {"a": 12.894, "c": 9.678}, "sites": [["Hf", "4a", 0, 0.25, 0.125], ["P", "16f", 0.0063, 0.0696, 0.3786], ["S", "16f", 0.0717, 0.4232, 0.5732], ["S", "16f", 0.0724, 0.3638, 0.9037], ["S", "16f", 0.0881, 0.424, 0.2138]], "relaxed_in": "r²SCAN", "starting_structure": "a guess, made by putting other elements into another crystal's structure, and relaxing or resizing it with learned potentials"}, "values": {"electron_mass_mₑ": 2.5, "electron_masses_by_direction_mₑ": {"in the ab plane": 5.3, "along c": 1.2}, "electron_density_of_states_mass_mₑ": 3.9, "effective_density_of_conduction_states_at_300_K_per_cm3": 1.9e+20, "conduction_bottom_at": "Γ", "distance_to_the_next_conduction_band_eV": 0.0, "hole_mass_mₑ": 1.9, "hole_masses_by_direction_mₑ": {"in the ab plane": 11, "along c": 0.72}, "hole_density_of_states_mass_mₑ": 6.4, "effective_density_of_valence_states_at_300_K_per_cm3": 4e+20, "valence_top_at": "zone-boundary point k = (0.5, 0.5, 0)", "distance_to_the_next_valence_band_eV": 0.0}, "ground_state": {"method": "r²SCAN", "program": "dft", "energy_above_hull_meV_per_atom": 7, "magnetic_order": "none"}, "notes_on_the_results": {"notes": ["Two bands meet at the valence top."]}, "run_times": {"this_property": ["r²SCAN single point with band energies, 7 runs (34 atoms, 3×3×3 k-mesh): from 9 s (bands at 1 k-point) to 89 s (bands at 320 k-points) on 16 vCPUs (AMD EPYC), summing to 5.0 min.", "BoltzTraP2, band interpolation and Boltzmann transport (34 atoms, 12 bands, 392 irreducible k-points): 6 s on 4 vCPUs (AMD EPYC).", "Together these used 81 vCPU-minutes."]}}